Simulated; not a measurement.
{"property": "nucleation of a metal on a surface: a small cluster, flat against heaped", "metal": "In", "atoms": 2, "substrate": "bare TiN(100)", "series": ["In clusters on bare TiN(100), by the number of atoms", "Clusters of 2 atoms on bare TiN(100), by the metal", "Clusters of 2 In atoms, by the substrate"], "slab": "The slab was cut from the bulk crystal, with 4 atomic layers. The lowest 2 are held at the bulk's places. Its cell has 104 atoms. ", "method": "Plane-wave PAW DFT, with a dipole correction, a 3×3 k-mesh and 0.15 eV of Gaussian smearing, from which the energies are extrapolated to none. r²SCAN+rVV10 (cutoff 510 eV) chose the structures. RPBE (510 eV) and PBEsol (510 eV) relaxed those again wherever they give a value, with no wider search. All are on r²SCAN+rVV10's lattice. In the DFT code each final energy had a search for lower electronic states with collinear spins, which doesn't try every magnetic order. There is no spin–orbit, zero-point or thermal term, and no vibrations were calculated. The free atom is in each method's lowest state, which needn't be the real atom's.", "search": "The learned potentials PET-MAD-S v1.6.0 and PET-OMat-S v1.0.0 (with D3) and a third one relaxed 350 random, grown and altered starts, and any that split or came within 4.3 Å of its periodic image was dropped. r²SCAN+rVV10 at 450 eV on a 2×2 k-mesh shifted off Γ began to relax 8 of their low structures, and went on with 2, of which 1 had the full settings. A potential also chose some of the relaxations' steps, but every structure here ends on DFT's own forces (at most 0.06 eV/Å, or 0.08 in the other relaxed methods).", "definitions": "A cluster is heaped if an atom sits on top of others, or stands over 1.2 Å above one and clearly further from the slab, so an upright one counts. Any other is called flat, and can be tilted, puckered or even three-dimensional. Either may be a saddle. One under which a bond of the slab has parted counts apart, as reacted. Reactions, alloying and defects weren't searched for. But for their difference, the energies are of the lower of flat and heaped, and a positive binding is a gain.", "known_errors": "This method missed our own marks against measurements. In r²SCAN+rVV10, dimers' binding on metals had a median error of 47% (0.09 eV; always guessing the measured median gives 34%), too strong in 6 of 14, with the right sign in 10 of 11 changes over 0.1 eV. Lone atoms' binding, nearly all on metals, had a median error of 26% (0.53 eV; always guessing the measured median gives 15%), too strong in 21 of 26, with the right sign in 48 of 62 changes over 0.1 eV. Whether the flat cluster of six is the lower gave the observed wetting in 50 of 59 pairs, and wrongly said 'wets' in 9 and 'does not wet' in 0, while guessing that metals alone are wetted gets 50. No nitride, silica or passivated face was among these. A search of twice the effort from another seed, on 25 random pairs of this sort, ended over 0.1 eV lower for 8 of 129 structures and as much higher for 1 (by at most 1.2 eV, or 11% of that one's binding against free atoms). It found 6 forms that the first hadn't, and missed 3. With a denser mesh (and a metal one layer thicker) or a wider sheet, the binding per atom of 12 clusters of four against free atoms moved by at most 0.09 eV (2%). Heaped less flat moved by at most 0.11 eV (10% of its mean size), but for one case whose new search missed the lowest heap, by 2.0 eV.", "energies_eV": {"binding per atom, against lone adatoms": {"r²SCAN+rVV10": 0.41, "RPBE": 0.36, "PBEsol": 0.41}, "binding of the last atom, against a lone adatom": {"r²SCAN+rVV10": 0.82, "RPBE": 0.71, "PBEsol": 0.82}, "binding per atom, against free atoms": {"r²SCAN+rVV10": 2.33, "RPBE": 1.48, "PBEsol": 2.28}}, "agreement_on_the_sign": {"binding per atom, against lone adatoms": "all 3 methods agree"}, "forms_not_found": {"heaped": "The potentials' search gave no heaped structure, so DFT tried none."}, "structures_in_r²SCAN+rVV10": {"surface_cell_ang": [[10.77, 0.0], [0.0, 10.77]], "flat": {"shape": "a line", "raised_atoms": 0, "distances_between_neighbours_ang": [3.02], "each_atom's_nearest_in_the_slab_ang": ["N 2.34", "N 2.34"], "heights_over_the_clean_slab's_highest_atom_but_H_ang": [2.27, 2.27], "largest_move_of_a_slab_atom_but_H_ang": 0.09, "bader_charge_e": -0.13, "atoms'_Hirshfeld_moments_muB": [0.0, 0.0], "moment_of_the_cell_muB": 0.0, "work_function_eV": 3.7, "binding_within_the_cluster_lifted_off_and_frozen_eV": 1.42, "binding_of_that_frozen_cluster_to_the_slab_eV": 3.25, "distance_to_its_periodic_image_ang": 8.4, "atoms_from_its_middle_ang": ["In 1.26 -0.84 0.00", "In -1.26 0.84 0.00"], "nearest_slab_atoms_ang": ["N 1.24 -0.82 -2.34", "N -1.23 0.83 -2.34", "Ti 1.66 -2.93 -2.37", "Ti -1.66 2.93 -2.37", "Ti -3.35 0.41 -2.37", "Ti 3.35 -0.41 -2.37", "Ti -0.87 -1.29 -2.36", "Ti 0.87 1.30 -2.36"]}}, "lone_adatom": {"binding_against_the_free_atom_eV": {"r²SCAN+rVV10": 1.92, "RPBE": 1.12, "PBEsol": 1.87}, "in_r²SCAN+rVV10": {"each_atom's_nearest_in_the_slab_ang": ["N 2.28"], "heights_over_the_clean_slab's_highest_atom_but_H_ang": [2.22], "largest_move_of_a_slab_atom_but_H_ang": 0.06, "bader_charge_e": -0.04, "atoms'_Hirshfeld_moments_muB": [0.0], "moment_of_the_cell_muB": 0.0, "work_function_eV": 3.38}}, "free_atom's_unpaired_electrons": {"r²SCAN+rVV10": 1.0, "RPBE": 1.0, "PBEsol": 1.0}, "clean_slab_in_r²SCAN+rVV10": {"work_function_eV": 2.77}, "run_times": ["relaxations with a learned potential, and not DFT, 4 runs (105 to 106 atoms): 1 to 13 s each on one shared H100.", "search for a cluster's structures on the learned potential PET-MAD-S v1.6.0, 2 runs (105 to 106 atoms): 116 to 350 s each on 8 vCPUs (Intel Xeon).", "search for a cluster's structures on the learned potential PET-OMat-S v1.0.0, 2 runs (105 to 106 atoms): 94 to 167 s each on 8 vCPUs (Intel Xeon).", "r²SCAN+rVV10 points of a first look at a cluster, in the DFT code, 3 runs (105 to 106 atoms): 75 to 145 s each on 8 vCPUs (AMD EPYC, Intel Xeon).", "r²SCAN+rVV10 points of a first look at a cluster (first steps chosen on PET-MAD-S v1.6.0, corrected to them), in the DFT code, 4 runs (105 to 106 atoms): 112 to 213 s each on 8 vCPUs (AMD EPYC, Intel Xeon).", "r²SCAN+rVV10 points of a first look at a cluster (first steps chosen on PET-OMat-S v1.0.0, corrected to them), in the DFT code, 8 runs (105 to 106 atoms): 95 to 226 s each on 8 vCPUs (AMD EPYC, Intel Xeon).", "r²SCAN+rVV10 points that relax a cluster (first steps chosen on PET-OMat-S v1.0.0, corrected to them), in the DFT code, 3 runs (105 to 106 atoms): 148 to 374 s each on 8 vCPUs (AMD EPYC).", "r²SCAN+rVV10 points that relax a cluster, with the search for lower states (first steps chosen on PET-MAD-S v1.6.0, corrected to them), in the DFT code, 2 runs (105 to 106 atoms): 399 to 2,239 s each on 32 vCPUs (AMD EPYC, Intel Xeon).", "RPBE points that relax a cluster, with the search for lower states (first steps chosen on PET-MAD-S v1.6.0, corrected to them), in the DFT code, 2 runs (105 to 106 atoms): 208 to 358 s each on 32 vCPUs (AMD EPYC, Intel Xeon).", "PBEsol points that relax a cluster, with the search for lower states (first steps chosen on PET-MAD-S v1.6.0, corrected to them), in the DFT code, 2 runs (105 to 106 atoms): 237 to 782 s each on 32 vCPUs (AMD EPYC, Intel Xeon).", "r²SCAN+rVV10 single points of a cluster lifted off its slab, with the search for lower states, in the DFT code (2 atoms): 120 s on 8 vCPUs (AMD EPYC).", "r²SCAN+rVV10 relaxation of a clean slab (104 atoms): 848 s on 16 vCPUs (AMD EPYC).", "test of whether clusters break a slab's bonds, on the learned potential PET-MAD-S v1.6.0 (108 atoms): 248 s on 4 vCPUs (AMD EPYC).", "test of whether clusters break a slab's bonds, on the learned potential PET-OMat-S v1.0.0 (108 atoms): 121 s on 4 vCPUs (AMD EPYC).", "drawing of a cluster's random starts, 14 runs (105 to 110 atoms): 2 to 4 s each on 4 vCPUs (AMD EPYC, Intel Xeon).", "RPBE relaxation of a clean slab, 2 runs (104 atoms): 47 to 375 s each on 16 vCPUs (AMD EPYC).", "PBEsol relaxation of a clean slab, 2 runs (104 atoms): 39 to 333 s each on 16 vCPUs (AMD EPYC).", "r²SCAN+rVV10 single point of a clean slab, with the search for lower states, in the DFT code (104 atoms): 805 s on 16 vCPUs (AMD EPYC).", "r²SCAN+rVV10 states of a free atom in the DFT code (1 atoms): 201 s on 8 vCPUs (AMD EPYC).", "RPBE single point of a clean slab, with the search for lower states, in the DFT code (104 atoms): 346 s on 16 vCPUs (AMD EPYC).", "RPBE states of a free atom in the DFT code (1 atoms): 85 s on 8 vCPUs (Intel Xeon).", "PBEsol single point of a clean slab, with the search for lower states, in the DFT code (104 atoms): 349 s on 16 vCPUs (AMD EPYC).", "PBEsol states of a free atom in the DFT code (1 atoms): 118 s on 8 vCPUs (AMD EPYC)."]}